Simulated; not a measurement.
{"series": "Core-level shifts of the host's atoms around a guest on a site of Zn next to Na on a site of Zn in wurtzite ZnO", "what_changes": "the guest and the charge, and with them at times the shape or the kind of site", "about": "These values are gathered from the members' own records, and the series may have further members that aren't given here. A pair of members is compared in the methods that have both. The methods disagree on it if two put it in opposite orders, each by more than any stated margin, and it's otherwise too close to tell if one is within that margin. Signs are counted likewise. A percentage is null where the mean size is within the margin. Agreement between methods doesn't show that they're right.", "quantities": [{"quantity": "the O 1s shift of any O that is bonded to H, or else of the defect's own O, or else of the one whose bonds it changes most, or if our count of bonds finds none, of the one within 5.5 Å that has the largest initial-state shift, against its own site in the perfect crystal (or, if it's on none, the mean of the sites), in eV", "methods_and_checks": ["Each is a ΔSCF shift in VASP, with a whole core hole, on r²SCAN's structure in a cell of 140 sites, and is positive for a higher binding energy. A small v is a vacancy. This method missed its lab check: r²SCAN's shifts of hosts' atoms were a mean 56% off those measured for the same bonds at surfaces, at interfaces and in films, mostly too large at charged defects and too small at neutral ones, and its shifts of guests were 89% off. That of Si–H in silicon had the wrong sign, and no metal's line was checked."], "members": [{"member": "Al_Zn–Na_Zn(0)", "note": "The O is on or near a site of its own, 1.7 Å from the nearest part of the defect, and has 1 Al at 1.75 Å, 2 Zn at 1.98 to 1.99 Å and 1 Na at 2.23 Å.", "r²SCAN": 0.12, "HSE06": 0.14, "PBEsol": 0.05}, {"member": "Ga_Zn–Na_Zn(0)", "note": "The O is on or near a site of its own, 1.8 Å from the nearest part of the defect, and has 1 Ga at 1.83 Å, 2 Zn at 1.97 to 1.98 Å and 1 Na at 2.21 Å.", "r²SCAN": 0.15, "HSE06": 0.18, "PBEsol": 0.09}, {"member": "In_Zn–Na_Zn(0)", "note": "The O is on or near a site of its own, 2.0 Å from the nearest part of the defect, and has 2 Zn at 1.95 Å, 1 In at 2.02 Å and 1 Na at 2.21 Å. Another O's initial-state shift in r²SCAN is the other way, +0.48 eV against this one's -0.18.", "r²SCAN": -0.12, "HSE06": -0.08, "PBEsol": -0.17}, {"member": "Mg_Zn–Na_Zn(-1)", "note": "The O is on or near a site of its own, 1.9 Å from the nearest part of the defect, and has 1 Mg at 1.91 Å, 2 Zn at 1.91 Å and 1 Na at 2.18 Å.", "r²SCAN": -1.22, "HSE06": -1.26, "PBEsol": -1.22}], "agreement": {"margin": 0.1, "all methods": {"on_each_member's_sign": {"agree": 1, "disagree": 0, "too_close_to_tell": 3}, "on_each_pair's_order": {"agree": 5, "disagree": 0, "too_close_to_tell": 1}}, "HSE06 against r²SCAN": {"on_each_member's_sign": {"agree": 3, "disagree": 0, "too_close_to_tell": 1}, "on_each_pair's_order": {"agree": 5, "disagree": 0, "too_close_to_tell": 1}, "mean_difference": 0.0125, "mean_absolute_difference_as_percent_of_the_mean_size": 8.1, "mean_absolute_difference_in_changes_between_members_as_percent_of_their_mean_size": 5.7}, "PBEsol against r²SCAN": {"on_each_member's_sign": {"agree": 2, "disagree": 0, "too_close_to_tell": 2}, "on_each_pair's_order": {"agree": 5, "disagree": 0, "too_close_to_tell": 1}, "mean_difference": -0.045, "mean_absolute_difference_as_percent_of_the_mean_size": 11.2, "mean_absolute_difference_in_changes_between_members_as_percent_of_their_mean_size": 5.1}}}]}